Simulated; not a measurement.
{"series": "Single impacts of Ar at 14 eV on graphite(0001), aimed at point 2 of an evenly scattered sequence", "what_changes": "the angle from the normal", "about": "These values are gathered from the members' own records, and the series may have further members that aren't given here. A pair of members is compared in the methods that have both. The methods disagree on it if two put it in opposite orders, each by more than any stated margin, and it's otherwise too close to tell if one is within that margin. Signs are counted likewise. A percentage is null where the mean size is within the margin. Agreement between methods doesn't show that they're right.", "quantities": [{"quantity": "the share of its energy that the projectile takes away, in %", "methods_and_checks": ["Each value is from one trajectory of a neutral atom into a slab at rest, by Born–Oppenheimer dynamics in VASP in the functional that is named. In r²SCAN this method passed our check against measured scattering and trapping of noble gases on graphite, which doesn't test damage or sputtering. The periodic cells are small, which can change what leaves and the damage. Such cells were tested against much larger ones with Ar, on a learned potential. Where either cell lost an atom off its top, both lost as many in about 70%. The counts of broken bonds differed by 28% of their mean. Bonds are judged by distance."], "members": [{"member": "45°", "note": "In r²SCAN: The Ar is reflected, and keeps 6.04 eV (43.1% of its energy). Nothing else leaves within 180 fs. No bond is left broken or new. Its own record lists a doubt.", "r²SCAN": 43.1}, {"member": "60°", "note": "In r²SCAN: The Ar is reflected, and keeps 9.43 eV (67.3% of its energy). Nothing else leaves within 192 fs. No bond is left broken or new. Its own record lists a doubt.", "r²SCAN": 67.3}]}, {"quantity": "the projectile's greatest depth beneath the host's highest atom, in Å", "methods_and_checks": ["Each value is from one trajectory of a neutral atom into a slab at rest, by Born–Oppenheimer dynamics in VASP in the functional that is named. In r²SCAN this method passed our check against measured scattering and trapping of noble gases on graphite, which doesn't test damage or sputtering."], "members": [{"member": "45°", "note": "Its own record lists a doubt.", "r²SCAN": -1.63}, {"member": "60°", "note": "Its own record lists a doubt.", "r²SCAN": -1.91}]}, {"quantity": "the greatest kinetic energy of any of the slab's atoms, in eV", "methods_and_checks": ["Each value is from one trajectory of a neutral atom into a slab at rest, by Born–Oppenheimer dynamics in VASP in the functional that is named. In r²SCAN this method passed our check against measured scattering and trapping of noble gases on graphite, which doesn't test damage or sputtering."], "members": [{"member": "45°", "note": "Its own record lists a doubt.", "r²SCAN": 1.31}, {"member": "60°", "note": "Its own record lists a doubt.", "r²SCAN": 0.74}]}, {"quantity": "the potential energy at the step with the greatest force on the projectile, in eV", "methods_and_checks": ["Single points in VASP on structures from one r²SCAN trajectory for each member, counted from the slab at rest and the projectile far away. All the methods share those structures, and what an impact leaves is partly chance, so their agreement doesn't make a jump between members a trend. No such energy has been checked against a measurement."], "members": [{"member": "45°", "note": "Its own record lists a doubt.", "r²SCAN": 4.31, "r²SCAN+rVV10": 4.14, "PBEsol": 3.92, "RPBE": 4.65}, {"member": "60°", "note": "Its own record lists a doubt.", "r²SCAN": 2.52, "r²SCAN+rVV10": 2.38, "PBEsol": 2.29, "RPBE": 2.81}], "agreement": {"margin": 0.2, "all methods": {"on_each_member's_sign": {"agree": 2, "disagree": 0}, "on_each_pair's_order": {"agree": 1, "disagree": 0}}, "r²SCAN+rVV10 against r²SCAN": {"on_each_member's_sign": {"agree": 2, "disagree": 0}, "on_each_pair's_order": {"agree": 1, "disagree": 0}, "mean_difference": -0.155, "mean_absolute_difference_as_percent_of_the_mean_size": 4.5, "mean_absolute_difference_in_changes_between_members_as_percent_of_their_mean_size": 1.7}, "PBEsol against r²SCAN": {"on_each_member's_sign": {"agree": 2, "disagree": 0}, "on_each_pair's_order": {"agree": 1, "disagree": 0}, "mean_difference": -0.31, "mean_absolute_difference_as_percent_of_the_mean_size": 9.1, "mean_absolute_difference_in_changes_between_members_as_percent_of_their_mean_size": 8.9}, "RPBE against r²SCAN": {"on_each_member's_sign": {"agree": 2, "disagree": 0}, "on_each_pair's_order": {"agree": 1, "disagree": 0}, "mean_difference": 0.315, "mean_absolute_difference_as_percent_of_the_mean_size": 9.2, "mean_absolute_difference_in_changes_between_members_as_percent_of_their_mean_size": 2.8}}}]}